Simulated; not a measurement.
{"material": "F-43m HfPdSn(100) on Pnma BaCeO₃(010)", "family": "junctions of semiconductors and insulators", "design": {"substrate": "BaCeO3", "film": "HfPdSn", "fit": 1}, "method": "One abrupt interface between two stoichiometric slabs in vacuum, at 0 K, with the film strained to the substrate. Indices are on the axes of each space group's standard setting. Each crystal was relaxed beforehand in r²SCAN+rVV10 in VASP. The learned potential PET-MAD ranked its faces and endings, and with D3 chose the arrangement, and but for magnetic metals and some other magnets set the film's thinning and inner displacements and each slab's far face, which DFT holds as they are. r²SCAN+rVV10 in our DFT code (PAW, 480 eV, dipole correction) relaxed up to 6 Å on each side of the interface, and the same atoms of each slab alone, for up to three pairs of endings. The values are those of the pair with the highest work of separation less the cost of its two cuts, which is the potential's less what the bare slabs gain in DFT. Band edges are those of the unstrained bulk crystals in HSE06, plus any spin–orbit shift from r²SCAN in VASP, lined up by the atoms' potentials in each slab's middle, and followed to the interface along any field there.", "check_against_measurements": {"summary": "The valence offsets were compared with published measurements on 103 pairs, whatever face was measured, and the conduction offsets on 40, many of them derived from measured gaps. They were 0.91 and 0.93 eV off (root mean square). Half of the valence offsets were within 0.38 eV, but 19 missed by over 1 eV, and the worst by 3.9 eV. Sorted afterwards, those with a face that is said to be made neutral by a partly filled plane, or with a warning of a field, did no better than predicting no change, and those with a gap of over 6 eV were about 1.2 eV off. The work and the dipole are unchecked. About a fifth of the library was added after this comparison: most of its magnets, ordered alloys and semimetals, every crystal of over 24 atoms, and those with Pr, Nd or a noble gas.", "properties": {"valence offset": {"bar": "missed, with a mean error in a change of 0.92 eV, against a bar of 0.35 and 1.76 for predicting no change", "least_change_taken_as_resolved": "0.95 eV"}, "conduction offset": {"bar": "missed, with a mean error in a change of 0.70 eV, against a bar of 0.35 and 1.42 for predicting no change", "least_change_taken_as_resolved": "0.95 eV"}}}, "known_limit": "Our DFT code often warns that a k-mesh, which is shifted off Γ, lacks the crystal's symmetry. For 107 bulk crystals with that warning, the HSE06 gaps were within 0.1 eV of VASP's. Its effect on the slabs is untested.", "warnings": ["Nothing tests how far the two crystals would react in time, or whether this interface could be grown. Other faces, endings or oxygen contents can give very different values."], "caution": "Some of these results are doubtful; see the notes after them.", "substrate": {"formula": "BaCeO3", "space_group": "Pnma", "lattice_lengths_A": [6.209, 8.765, 6.233], "face": "(010)", "cells_in_the_ending": 1, "outer_planes_before_relaxing": "O₂, Ce₂ at 0.4 Å, O₂ at 0.7 Å, Ba₂O₂ at 2.6 Å", "on_the_relaxed_bare_face": "each element's outermost atom lies at a depth of 0.0 Å for O, 0.1 Å for Ce and 2.1 Å for Ba", "hse06_gap_eV": 3.9, "r2scan_rvv10_gap_without_spin_orbit_coupling_eV": 2.53, "spin_orbit_coupling_included": true, "bare_ionisation_energy_eV": 4.86, "bare_electron_affinity_eV": 0.96}, "film": {"formula": "HfPdSn", "space_group": "F-43m", "lattice_lengths_A": [6.301, 6.301, 6.301], "face": "(100)", "cells_in_the_ending": 2, "outer_planes_before_relaxing": "Pd, Hf₂Sn₂ at 1.6 Å", "on_the_relaxed_bare_face": "each element's outermost atom lies at a depth of 0.0 Å for Pd, 1.3 Å for Sn and 1.5 Å for Hf", "note": "The lattice lengths are the unstrained crystal's, and the bare levels the strained film's.", "hse06_gap_eV": 0.58, "r2scan_rvv10_gap_without_spin_orbit_coupling_eV": 0.48, "spin_orbit_coupling_included": true, "bare_ionisation_energy_eV": 4.33, "bare_electron_affinity_eV": 3.75}, "fit": "2 cells of HfPdSn(100) on 1 of BaCeO₃(010), with [001] along [100], in 38.7 Å² and 92 atoms; the film is strained by −1.1% and −1.5% in the plane and +1.4% along its normal", "values": {"valence_offset_eV": 2.62, "conduction_offset_eV": -0.69, "work_of_separation_J_per_m2": 1.66, "shortest_distance_across_A": 1.96, "interface_dipole_eV": 2.09, "alignment": "straddling (type I), with the lower conduction edge in HfPdSn and the higher valence edge in HfPdSn"}, "standard_errors": {}, "definitions": {"valence_offset_eV": "The film's valence edge less the substrate's.", "conduction_offset_eV": "The film's conduction edge less the substrate's.", "work_of_separation_J_per_m2": "The energy to part the interface into two relaxed slabs, with the film still strained.", "shortest_distance_across_A": "The shortest distance between an atom of the substrate and one of the film.", "interface_dipole_eV": "How far joining raises the film's levels against the substrate's, from where a common vacuum level puts them."}, "search": ["the learned potential PET-MAD, with D3's dispersion, relaxed 32 placings of 2 pairs of endings, and has a work of separation of 1.97 J/m² for this one", "BaCeO₃ ends, before relaxing and in one cell of its face, in O₂, Ce₂ at 0.4 Å, O₂ at 0.7 Å, Ba₂O₂ at 2.6 Å", "HfPdSn(100) is made neutral by a partly filled outer plane, and ends, before relaxing and in 2 cells of its face, in Pd, Hf₂Sn₂ at 1.6 Å"], "other_endings": ["in the same DFT with BaCeO₃ ending in Ba₂O₂, O₂ at 1.8 Å, Ce₂ at 2.2 Å, O₂ at 2.6 Å, which ranks 0.68 J/m² behind: valence offset +1.93 eV, conduction offset −1.39 eV, dipole +1.77 eV and work of separation 1.00 J/m², with a bare ionisation energy of 4.49 eV for BaCeO₃ and Pd–O nearest across (its joined cell's furthest atom, of O, moved 0.23 Å; less sure, for a field in a slab, next to no gap in the joined cell, states deep in a bare slab's gap and an unsettled relaxation)"], "bonding": "shortest distance across 1.96 Å (Hf–O, the film's atom first); contacts within 1.17 times their covalent radii and 0.7 Å of both atoms' shortest: Hf–O 2.6 per nm² at 1.96 Å, Pd–O 2.6 per nm² at 2.26 Å, Sn–Ce 5.2 per nm² at 3.53–3.62 Å, Hf–Ce 5.2 per nm² at 3.80–3.97 Å", "structure": {"cell_A": [[6.209, 0.0, 0.0], [0.0, 6.233, 0.0], [0.0, 0.0, 57.6]], "symbols": "Ba Ba O O O O Ce Ce O O Ba Ba O O O O Ce Ce O O Ba Ba O O O O Ce Ce O O Ba Ba O O O O Ce Ce O O Ba Ba O O O O Ce Ce O O Pd Hf Sn Hf Sn Pd Pd Hf Sn Hf Sn Pd Pd Hf Sn Hf Sn Pd Pd Hf Sn Hf Sn Pd Pd Hf Sn Hf Sn Pd Pd Hf Sn Hf Sn Pd Pd Hf Sn Hf Sn Pd", "substrate_atoms": 50, "positions_from_the_learned_potential_A": [[5.97, 3.27, 7.2], [2.87, 6.08, 7.21], [3.32, 3.58, 7.16], [0.22, 5.77, 7.16], [4.3, 1.2, 8.92], [1.2, 1.92, 8.92], [6.2, 0.03, 9.26], [3.09, 3.09, 9.26], [1.95, 5.04, 9.52], [5.05, 4.3, 9.52], [0.15, 3.14, 11.51], [3.26, 6.21, 11.52], [2.98, 2.64, 11.48], [6.08, 0.48, 11.48], [4.84, 4.49, 13.32], [1.74, 4.86, 13.32], [3.1, 3.12, 13.69], [0.0, 0.0, 13.69], [1.37, 1.74, 14.07], [4.47, 1.38, 14.07], [6.07, 3.08, 15.88], [2.97, 0.04, 15.88], [3.21, 3.61, 15.88], [0.1, 5.74, 15.88], [4.47, 1.38, 17.7], [1.37, 1.74, 17.7], [0.0, 0.0, 18.07], [3.1, 3.12, 18.07], [1.74, 4.86, 18.45], [4.84, 4.49, 18.45], [0.14, 3.16, 20.27], [3.24, 6.19, 20.27], [3.0, 2.62, 20.27], [6.11, 0.5, 20.27], [4.84, 4.49, 22.08], [1.74, 4.86, 22.08], [3.12, 3.12, 22.45], [0.01, 0.0, 22.46], [1.4, 1.7, 22.85], [4.52, 1.41, 22.76], [6.07, 3.08, 24.59], [3.03, 0.03, 24.61], [3.34, 3.6, 24.7], [6.1, 5.73, 24.73], [4.59, 1.49, 26.28], [1.42, 1.74, 26.28], [0.04, 0.09, 26.83], [3.07, 3.06, 26.82], [1.93, 5.06, 26.79], [4.94, 4.39, 27.78], [0.21, 5.8, 50.44], [1.76, 1.13, 49.01], [4.74, 1.25, 49.24], [4.87, 4.24, 49.02], [1.89, 4.12, 49.24], [0.21, 2.69, 47.48], [3.32, 5.8, 47.48], [1.77, 4.24, 45.91], [4.87, 4.25, 45.9], [4.87, 1.13, 45.91], [1.77, 1.13, 45.89], [0.22, 5.8, 44.32], [3.32, 2.69, 44.32], [1.77, 1.13, 42.72], [4.87, 1.13, 42.72], [4.87, 4.24, 42.72], [1.77, 4.24, 42.72], [0.22, 2.69, 41.12], [3.32, 5.8, 41.12], [1.77, 4.24, 39.53], [4.87, 4.24, 39.53], [4.87, 1.13, 39.53], [1.77, 1.13, 39.53], [0.22, 5.8, 37.93], [3.32, 2.69, 37.93], [1.77, 1.13, 36.33], [4.87, 1.13, 36.33], [4.87, 4.24, 36.33], [1.77, 4.24, 36.33], [0.22, 2.69, 34.73], [3.32, 5.8, 34.73], [1.77, 4.24, 33.14], [4.88, 4.25, 33.14], [4.88, 1.13, 33.14], [1.77, 1.13, 33.15], [0.19, 5.8, 31.55], [3.35, 2.69, 31.58], [1.64, 1.26, 30.04], [4.85, 1.15, 29.92], [5.0, 4.16, 29.71], [1.76, 4.21, 30.01], [3.04, 6.01, 28.49]], "relaxed_positions_A": [[5.97, 3.27, 7.2], [2.87, 6.08, 7.21], [3.32, 3.58, 7.16], [0.22, 5.77, 7.16], [4.3, 1.2, 8.92], [1.2, 1.92, 8.92], [6.2, 0.03, 9.26], [3.09, 3.09, 9.26], [1.95, 5.04, 9.52], [5.05, 4.3, 9.52], [0.15, 3.14, 11.51], [3.26, 6.21, 11.52], [2.98, 2.64, 11.48], [6.08, 0.48, 11.48], [4.84, 4.49, 13.32], [1.74, 4.86, 13.32], [3.1, 3.12, 13.69], [0.0, 0.0, 13.69], [1.37, 1.74, 14.07], [4.47, 1.38, 14.07], [6.07, 3.08, 15.88], [2.97, 0.04, 15.88], [3.21, 3.61, 15.88], [0.1, 5.74, 15.88], [4.47, 1.38, 17.7], [1.37, 1.74, 17.7], [0.0, 0.0, 18.07], [3.1, 3.12, 18.07], [1.74, 4.86, 18.45], [4.84, 4.49, 18.45], [0.14, 3.16, 20.27], [3.24, 6.19, 20.27], [3.0, 2.62, 20.27], [6.11, 0.5, 20.27], [4.84, 4.49, 22.08], [1.74, 4.86, 22.08], [3.12, 3.12, 22.45], [0.0, -0.0, 22.45], [1.41, 1.71, 22.83], [4.52, 1.42, 22.74], [6.09, 3.07, 24.59], [3.03, 0.04, 24.6], [3.33, 3.59, 24.69], [6.07, 5.74, 24.71], [4.61, 1.51, 26.26], [1.44, 1.72, 26.29], [0.02, 0.08, 26.81], [3.07, 3.07, 26.8], [1.92, 5.06, 26.73], [4.91, 4.39, 27.8], [0.21, 5.8, 50.46], [1.77, 1.13, 49.03], [4.75, 1.25, 49.25], [4.87, 4.24, 49.03], [1.89, 4.12, 49.26], [0.22, 2.69, 47.5], [3.32, 5.8, 47.5], [1.77, 4.24, 45.93], [4.88, 4.25, 45.91], [4.87, 1.13, 45.93], [1.77, 1.13, 45.91], [0.22, 5.8, 44.34], [3.32, 2.68, 44.34], [1.77, 1.13, 42.74], [4.88, 1.13, 42.74], [4.88, 4.24, 42.74], [1.77, 4.24, 42.74], [0.22, 2.68, 41.14], [3.32, 5.8, 41.14], [1.77, 4.24, 39.54], [4.88, 4.24, 39.54], [4.88, 1.13, 39.54], [1.77, 1.13, 39.54], [0.22, 5.8, 37.95], [3.32, 2.68, 37.95], [1.77, 1.13, 36.35], [4.88, 1.13, 36.35], [4.88, 4.24, 36.35], [1.77, 4.24, 36.35], [0.22, 2.68, 34.75], [3.32, 5.8, 34.75], [1.77, 4.25, 33.15], [4.88, 4.24, 33.14], [4.88, 1.13, 33.15], [1.77, 1.12, 33.17], [0.19, 5.82, 31.56], [3.34, 2.67, 31.59], [1.68, 1.23, 30.03], [4.85, 1.17, 29.87], [4.95, 4.21, 29.75], [1.74, 4.19, 29.98], [3.05, 5.98, 28.45]], "largest_force_eV_per_A": 0.011}, "notes_on_the_results": {"warnings": ["The slab of HfPdSn carries a field, by which its levels are put 0.19 eV higher at the interface than in its middle. The values are less sure for that.", "Alone, the slab of HfPdSn has states deep in its gap, as a face that isn't fully reconstructed does. Its bare levels, the dipole and the work may therefore be far from a real surface's, and so may the line-up where the crystals hardly bond.", "The joined cell has next to no gap in r²SCAN, so the offsets depend on how the states there are filled."]}, "run_times": ["structure search with the learned potential PET-MAD and D3 (92 atoms): 159 s on 16 vCPUs (AMD EPYC).", "r²SCAN+rVV10 potentials and edges of a bulk crystal in our DFT code (20 atoms): 60 s on 16 vCPUs (Intel Xeon).", "HSE06 band edges of a bulk crystal in our DFT code (20 atoms): 95 s on 60 vCPUs (AMD EPYC).", "r²SCAN+rVV10 potentials and edges of a bulk crystal in our DFT code (3 atoms): 12 s on 16 vCPUs (Intel Xeon).", "HSE06 band edges of a bulk crystal in our DFT code (3 atoms): 8 s on 16 vCPUs (AMD EPYC).", "r²SCAN+rVV10 relaxation of a slab in our DFT code, 6 runs (50 to 92 atoms): 799 to 12,737 s each on 16 vCPUs (AMD EPYC, Intel Xeon).", "r²SCAN+rVV10 single point of a slab in our DFT code, 4 runs (50 to 92 atoms): 190 to 3,703 s each on 16 vCPUs (AMD EPYC, Intel Xeon).", "r²SCAN+rVV10 relaxation of a slab in our DFT code (42 atoms): 100 s on 16 vCPUs (Intel Xeon).", "r²SCAN+rVV10 single point of a slab in our DFT code (42 atoms): 85 s on 16 vCPUs (Intel Xeon)."]}